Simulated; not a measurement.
{"property": "ideal hydrostatic tensile strength", "host": "Ru", "host_structure": "fcc", "load": "hydrostatic tension", "series": ["Ideal strengths of fcc Ru", "The ideal strength of crystals in hydrostatic tension"], "definition": "The crystal is expanded, with its atoms relaxed and its shape set so that the stress is the same in every direction. The strain is the mean linear one. The x axis is along [1 0 0]. The ideal strength is the first peak of the true stress against the engineering strain, along a path that keeps the cell's periodicity and the symmetry that the load leaves. It is an upper bound for a crystal with no defects, and real ones usually fail far below it.", "method": "r²SCAN, PBEsol and RPBE each relaxed the crystal and followed its own path, in VASP 6.6.1 (a patched build), in a cell of 1 atom with 19,683 k-points and Methfessel–Paxton smearing of 0.16 eV. All values are from plane waves to 600 eV and the PAW dataset Ru_sv_GW. Stresses were corrected for the basis's Pulay stress. An optimiser of ours relaxed whatever the load's symmetry leaves free, until what was left should change the stress by about 1% or 0.02 GPa, though a point, even the peak, can be some 6% high where the crystal is about to give way. A fall of under 2% or 0.12 GPa isn't counted as a peak. The peak is the highest calculated point, so its strain can be off by half a step, and its stress can be about 2% low. The runs had no spin. r²SCAN's path was tested near its highest stress, and further back if it was unstable there. The test took the phonons by finite displacements (Phonopy), at the 32 wavevectors of a supercell of 32 atoms with 216 k-points, and long waves in every direction from the elastic constants under that stress. It misses instabilities at other wavevectors, and any that has healed by that strain. Wavevectors are in the conventional cell's reciprocal vectors. There is no spin–orbit coupling, zero-point motion or temperature.", "known_errors": "Values of this sort haven't been checked against measurements. In a sample of cases, a finer k-mesh with less smearing moved most peaks by under 1%, but several metals' by up to 7%. Where a curve pauses, the mesh can also decide whether that pause counts as the first peak, and so change the value severalfold. Single points in a second code, our DFT code, on the same structures gave most peak stresses within 2%, and all over 1 GPa within 6%. A metal's first slope is less certain than its peak. ", "doubts": ["Some of these results are doubtful; see the notes after them."], "peak_stress_GPa": {"r2SCAN": 48.8, "PBEsol": 50.3, "RPBE": 41.8}, "agreement": "The methods span 8.5 GPa, or 18% of their mean size.", "strain_at_the_peak_percent": {"r2SCAN": 14.0, "PBEsol": 14.0, "RPBE": 14.0}, "how_the_path_ends": {"r2SCAN, PBEsol and RPBE": "The stress passes through a smooth peak."}, "earlier_instability": "In r²SCAN the path becomes unstable at about 2.7% strain and 21.2 GPa, which is 43% of its highest stress, by a soft phonon at q = (1, 0, 0). Beyond that the crystal would leave this path. It may fail there, or turn into a less symmetric form that carries more, which wasn't followed.", "peak_stress_over_three_times_the_bulk_modulus_r2SCAN": 0.049, "unstrained_crystal": {"space_group": "Fm-3m (225)", "conventional_cell_to_which_the_indices_refer": {"r2SCAN": {"a_ang": 3.785}, "PBEsol": {"a_ang": 3.769}, "RPBE": {"a_ang": 3.829}}, "three_times_the_bulk_modulus_from_the_elastic_constants_r2SCAN_GPa": 996, "the_same_from_a_parabola_through_the_path's_first_three_points_r2SCAN_GPa": 989, "structure_r2SCAN": {"cell_ang": [[0.0, 1.892, 1.892], [1.892, 0.0, 1.892], [1.892, 1.892, 0.0]], "atoms_ang": ["Ru 0.000 0.000 0.000"]}}, "path_r2SCAN": {"columns": ["strain_percent", "stress_GPa", "energy_meV_per_atom", "volume_change_percent", "the_Ru–Ru_bond_that_stretches_most_ang"], "rows": ["0.0 | 0.0 | 0.0 | 0.0 | 2.676", "0.8 | 7.47 | 7.5 | 2.4 | 2.698", "2.0 | 17.0 | 46.0 | 6.1 | 2.73", "4.0 | 29.3 | 172.3 | 12.5 | 2.783", "6.0 | 37.8 | 361.3 | 19.1 | 2.837", "8.0 | 43.4 | 598.3 | 26.0 | 2.89", "10.0 | 46.7 | 871.1 | 33.1 | 2.944", "12.0 | 48.4 | 1169.3 | 40.5 | 2.997", "14.0 | 48.8 | 1484.9 | 48.2 | 3.051", "16.0 | 48.3 | 1811.0 | 56.1 | 3.104", "18.0 | 47.0 | 2142.3 | 64.3 | 3.158"]}, "tests_of_stability_r2SCAN": {"columns": ["strain_percent", "lowest_phonon", "stiffness_of_the_softest_long_wave_GPa"], "rows": ["2.0 | 1.87 THz at q = (1, 0, 0) | 108.7", "4.0 | 2.61i THz at q = (1, 0, 0) | 93.2", "8.0 | 4.80i THz at q = (1, 0, 0) | 69.0", "12.0 | 5.44i THz at q = (1, 0, 0) | 51.0"]}, "path_PBEsol_strain_percent_and_stress_GPa": "0.0 0.0; 0.8 7.69; 2.0 17.5; 4.0 30.1; 6.0 38.9; 8.0 44.7; 10.0 48.2; 12.0 49.9; 14.0 50.3; 16.0 49.8; 18.0 48.6", "path_RPBE_strain_percent_and_stress_GPa": "0.0 0.01; 0.8 6.53; 2.0 14.9; 4.0 25.5; 6.0 32.8; 8.0 37.5; 10.0 40.3; 12.0 41.6; 14.0 41.8; 16.0 41.3; 18.0 40.1", "at_the_highest_stress_r2SCAN": {"space_group": "Fm-3m (225)", "stresses_xx_yy_zz_yz_xz_xy_GPa_tension_positive": [48.8, 48.8, 48.8, 0.0, 0.0, 0.0], "bonds_in_the_cell_with_their_lengths_unstrained_and_here_ang": ["6 Ru–Ru: 2.68 to 3.05"], "structure": {"cell_ang": [[0.0, 2.157, 2.157], [2.157, 0.0, 2.157], [2.157, 2.157, 0.0]], "atoms_ang": ["Ru 0.000 0.000 0.000"]}}, "notes_on_the_results": {"doubts": ["At the highest stress, r²SCAN has a state with moments of up to 1.04 μB that is 83.5 meV an atom lower. On the same structure its stress is about 43.3 GPa, against 48.8 without spin."]}, "run_times": ["r²SCAN relaxation of the crystal, in VASP (1 atoms): 188 s on 16 vCPUs (AMD EPYC).", "r²SCAN relaxations along the path, in VASP (1 atoms): 283 s on 16 vCPUs (AMD EPYC).", "r²SCAN single point at the peak, and a trial of moments, in VASP (1 atoms): 87 s on 16 vCPUs (AMD EPYC).", "r²SCAN phonons and stiffness of the unstrained crystal, in VASP (32 atoms): 2,394 s on 32 vCPUs (AMD EPYC).", "r²SCAN phonons and stiffness of the strained crystal, in VASP, 4 runs (32 atoms): 1,241 to 2,024 s each on 32 vCPUs (AMD EPYC).", "PBEsol relaxation of the crystal, in VASP (1 atoms): 27 s on 16 vCPUs (AMD EPYC).", "PBEsol relaxations along the path, in VASP (1 atoms): 131 s on 16 vCPUs (AMD EPYC).", "RPBE relaxation of the crystal, in VASP (1 atoms): 34 s on 16 vCPUs (AMD EPYC).", "RPBE relaxations along the path, in VASP (1 atoms): 116 s on 16 vCPUs (AMD EPYC)."]}